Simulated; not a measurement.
{"formula": "YMg3Pt2", "space_group": "Pmc2_1", "property": "plasma frequency and Fermi velocity", "method": {"name": "r²SCAN", "program": "The DFT code and BoltzTraP2 26.3.1", "known_error": "In our tests on 28 metals, its plasma frequencies missed the measured ones by 13% in the median and were mostly too high, most of all in the magnets Fe and FeSn, at 1.7 and 2.6 times the measured."}, "notes": ["BoltzTraP2 interpolated the bands from 966 irreducible k-points. The sums over the Fermi surface are at 300 K, without spin–orbit coupling. The plasma frequency is Drude's, unscreened. All electrons are taken to have one mean free path λ, which isn't calculated. Correlations that make electrons heavier are left out."], "structure": {"cell": {"a": 4.094, "b": 8.313, "c": 6.998}, "sites": [["Y", "2a", 0, 0.0879, 0], ["Mg", "2a", 0, 0.3196, 0.3933], ["Mg", "2b", 0.5, 0.2018, 0.6689], ["Mg", "2b", 0.5, 0.4242, 0.0682], ["Pt", "2a", 0, 0.3805, 0.7748], ["Pt", "2b", 0.5, 0.1157, 0.2934]], "relaxed_in": "r²SCAN", "starting_structure": "a guess, made by putting other elements into another crystal's structure, and relaxing or resizing it with learned potentials"}, "values": {"plasma_frequency_eV": 4.18, "rms_fermi_velocity_1e5_m_per_s": 5.35, "resistivity_times_mean_free_path_1e-16_ohm_m2": 17.0, "lowest_plasma_frequency_eV": 3.34, "highest_plasma_frequency_eV": 4.91, "resistivity_times_mean_free_path_along_best_axis_1e-16_ohm_m2": 11.6, "resistivity_times_mean_free_path_along_worst_axis_1e-16_ohm_m2": 26.7}, "ground_state": {"method": "r²SCAN", "program": "dft", "energy_above_hull_meV_per_atom": 1, "magnetic_order": "none"}, "notes_on_the_results": {"notes": ["The plasma frequency is 4.91 eV along a, 4.14 along c and 3.34 along b, with a root mean square of 4.18. On their own k-mesh, these sums have 0.46 states per eV and atom at the Fermi level.", "The resistivity times λ is 11.6 × 10⁻¹⁶ Ω m² along a, 18.9 along c and 26.7 along b, with a harmonic mean of 17.0."]}, "run_times": {"this_property": ["r²SCAN single point with band energies, 7 runs (12 atoms, 200 k-points): from 12 s (bands at 69 k-points) to 46 s (bands at 966 k-points) on 16 vCPUs (AMD EPYC), summing to 3.7 min.", "BoltzTraP2, band interpolation and Boltzmann transport, 4 runs (12 atoms, 7 bands): from 6 s (156 irreducible k-points) to 11 s (966 irreducible k-points) on 4 vCPUs (AMD EPYC), summing to 31 s.", "Together these used 61 vCPU-minutes."]}}